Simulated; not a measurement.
{"property": "ideal shear strength", "host": "BAs", "host_structure": "zinc-blende", "load": "shear on (1 1 1) along [1 1 -2]", "hydrostatic_pressure_GPa": -2, "series": ["The ideal strength of zinc-blende BAs in shear on (1 1 1) along [1 1 -2], by pressure"], "definition": "The crystal's (1 1 1) planes, whose normal is z, are sheared evenly towards [1 1 -2], which is x, with its atoms and the other five stresses relaxed. The pressure, which is negative in tension, is applied first and kept. Strains are from that state, and stresses are beyond it. The ideal strength is the first peak of the true stress against the engineering strain, along a path that keeps the cell's periodicity and the symmetry that the load leaves. It is an upper bound for a crystal with no defects, and real ones usually fail far below it.", "method": "r²SCAN, PBEsol and RPBE each relaxed the crystal and followed its own path, in VASP 6.6.1 (a patched build), in a cell of 2 atoms with 10,648 k-points and Gaussian smearing of 0.1 eV. All values are from plane waves to 600 eV and the PAW datasets B_GW and As_d. Stresses were corrected for the basis's Pulay stress. An optimiser of ours relaxed whatever the load's symmetry leaves free, until what was left should change the stress by about 1% or 0.02 GPa, though a point, even the peak, can be some 6% high where the crystal is about to give way. The highest point was then nudged, within that symmetry, and relaxed again more tightly. A fall of under 2% or 0.03 GPa isn't counted as a peak. The peak is the highest calculated point, so its strain can be off by half a step, and its stress can be about 2% low. HSE06 is a single point at r²SCAN's peak, on 216 k-points. Its stress is the slope of its energy along that path, with r²SCAN's change to the finer mesh added, so it only estimates its own peak. The runs had no spin, and at the highest stress a start from parallel moments found no lower state. r²SCAN's path was tested near its highest stress, and further back if it was unstable there. The test took the phonons by finite displacements (Phonopy), at the 16 wavevectors of a supercell of 32 atoms with 108 k-points, and long waves in every direction from the elastic constants under that stress. It misses instabilities at other wavevectors, and any that has healed by that strain. Wavevectors are in the conventional cell's reciprocal vectors. Gaps are those on the k-mesh. There is no spin–orbit coupling, zero-point motion or temperature.", "known_errors": "Values of this sort haven't been checked against measurements. In a sample of cases, a finer k-mesh with less smearing moved most peaks by under 1%, but several metals' by up to 7%. Where a curve pauses, the mesh can also decide whether that pause counts as the first peak, and so change the value severalfold. Single points in a second code, our DFT code, on the same structures gave most peak stresses within 2%, and all over 1 GPa within 6%. Where PBEsol's peak was estimated in the same way as HSE06's, as a test, it missed that functional's own by 1% at the median, but by over 10% in a few cases.", "doubts": ["Some of these results are doubtful; see the notes after them."], "peak_stress_GPa": {"r2SCAN": 20.8, "PBEsol": 18.4, "RPBE": 18.0, "HSE06": 21.6}, "agreement": "The methods span 3.6 GPa, or 18% of their mean size.", "strain_at_the_peak_percent": {"r2SCAN": 42.0, "PBEsol": 49.0, "RPBE": 42.0}, "how_the_path_ends": {"r2SCAN, PBEsol and RPBE": "The stress passes through a smooth peak."}, "earlier_instability": "In r²SCAN no tested phonon or long wave is clearly unstable at a strain of 35.0%, where the stress is 98% of its highest.", "unstrained_crystal": {"space_group": "F-43m (216)", "conventional_cell_to_which_the_indices_refer": {"r2SCAN": {"a_ang": 4.81}, "PBEsol": {"a_ang": 4.79}, "RPBE": {"a_ang": 4.866}}, "structure_r2SCAN": {"cell_ang": [[-0.982, 1.7, 2.777], [-0.982, -1.7, 2.777], [1.963, 0.0, 2.777]], "atoms_ang": ["B 0.000 0.000 0.000", "As 0.000 0.000 2.083"]}}, "path_r2SCAN": {"columns": ["strain_percent", "stress_GPa", "enthalpy_meV_per_atom", "volume_change_percent", "strain_along_z_percent", "the_B–As_bond_that_stretches_most_ang", "gap_eV"], "rows": ["0.0 | 0.0 | 0.0 | 0.0 | 0.0 | 2.083 | 1.38", "1.4 | 1.66 | 1.0 | 0.0 | 0.0 | 2.083 | 1.21", "3.5 | 4.04 | 6.2 | 0.0 | 0.0 | 2.084 | 0.94", "7.0 | 7.7 | 24.3 | 0.0 | 0.2 | 2.089 | 0.48", "10.5 | 10.9 | 52.9 | 0.1 | 0.3 | 2.097 | 0.0", "14.0 | 13.5 | 90.7 | 0.1 | 0.6 | 2.106 | 0.0", "17.5 | 15.5 | 135.8 | 0.1 | 0.8 | 2.118 | 0.0", "21.0 | 17.1 | 186.6 | -0.1 | 1.0 | 2.131 | 0.0", "24.5 | 18.2 | 241.6 | -0.2 | 1.1 | 2.145 | 0.0", "28.0 | 19.2 | 300.1 | -0.6 | 1.2 | 2.16 | 0.0", "31.5 | 19.8 | 360.9 | -0.8 | 1.2 | 2.177 | 0.0", "35.0 | 20.4 | 423.4 | -1.2 | 1.2 | 2.194 | 0.0", "38.5 | 20.6 | 486.1 | -1.3 | 1.3 | 2.215 | 0.0", "42.0 | 20.8 | 549.1 | -1.5 | 1.4 | 2.239 | 0.0", "45.5 | 20.7 | 610.9 | -1.5 | 1.6 | 2.264 | 0.0"]}, "tests_of_stability_r2SCAN": {"columns": ["strain_percent", "lowest_phonon", "stiffness_of_the_softest_long_wave_GPa"], "rows": ["35.0 | 3.92 THz at q = (0, 0.5, -0.5) | 12.6"]}, "path_PBEsol_strain_percent_and_stress_GPa": "0.0 0.0; 1.4 1.56; 3.5 3.8; 7.0 7.22; 10.5 10.1; 14.0 12.4; 17.5 14.1; 21.0 15.4; 24.5 16.3; 28.0 17.1; 31.5 17.5; 35.0 18.0; 38.5 18.2; 42.0 18.4; 45.5 18.3; 49.0 18.4; 52.5 18.2; 56.0 18.0", "path_RPBE_strain_percent_and_stress_GPa": "0.0 0.0; 1.4 1.5; 3.5 3.65; 7.0 6.95; 10.5 9.86; 14.0 12.2; 17.5 14.0; 21.0 15.4; 24.5 16.4; 28.0 17.2; 31.5 17.6; 35.0 17.9; 38.5 17.9; 42.0 18.0; 45.5 17.9", "at_the_highest_stress_r2SCAN": {"space_group": "Cm (8)", "stresses_xx_yy_zz_yz_xz_xy_GPa_tension_positive": [0.0, -0.01, -0.02, 0.0, 20.8, 0.0], "bonds_in_the_cell_with_their_lengths_unstrained_and_here_ang": ["1 B–As: 2.08 to 2.24", "1 B–As: 2.08 to 2.22", "2 B–As: 2.08 to 2.04"], "structure": {"cell_ang": [[0.236, 1.743, 2.817], [0.236, -1.743, 2.817], [3.027, 0.0, 2.817]], "atoms_ang": ["B -0.038 0.000 0.043", "As 0.913 0.000 2.070"]}}, "gaps_there_on_HSE06's_mesh_eV": {"HSE06": 0.0, "r2SCAN": 0.0}, "notes_on_the_results": {"doubts": ["The peak is far out, so a distortion that the path forbids may well set in much earlier."]}, "run_times": ["r²SCAN relaxation of the crystal, in VASP, 2 runs (2 atoms): 60 to 215 s each on 16 vCPUs (AMD EPYC).", "r²SCAN relaxations along the path, in VASP, 5 runs (2 atoms): 999 to 1,517 s each on 16 vCPUs (AMD EPYC, Intel Xeon).", "r²SCAN single point at the peak, and a trial of moments, in VASP (2 atoms): 908 s on 16 vCPUs (AMD EPYC).", "HSE06 single point at the peak, in VASP (2 atoms): 224 s on 32 vCPUs (AMD EPYC).", "r²SCAN single point at the peak, in VASP (2 atoms): 13 s on 16 vCPUs (Intel Xeon).", "r²SCAN phonons and stiffness of the unstrained crystal, in VASP (32 atoms): 1,911 s on 32 vCPUs (AMD EPYC).", "r²SCAN phonons and stiffness of the strained crystal, in VASP (32 atoms): 5,754 s on 32 vCPUs (Intel Xeon).", "PBEsol relaxation of the crystal, in VASP (2 atoms): 19 s on 16 vCPUs (AMD EPYC).", "PBEsol relaxations along the path, in VASP (2 atoms): 995 s on 16 vCPUs (AMD EPYC).", "RPBE relaxation of the crystal, in VASP (2 atoms): 30 s on 16 vCPUs (Intel Xeon).", "RPBE relaxations along the path, in VASP, 2 runs (2 atoms): 1,238 to 1,363 s each on 16 vCPUs (AMD EPYC)."]}